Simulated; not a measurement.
{"material": "R-3m Sb(0001) on Pbcn MgTe₂O₅(010)", "family": "metals on semiconductors and insulators", "design": {"substrate": "MgTe2O5", "film": "Sb", "fit": 1}, "method": "One abrupt interface between two stoichiometric slabs in vacuum, at 0 K, with the film strained to the substrate. Indices are on the axes of each space group's standard setting. Each crystal was relaxed beforehand in r²SCAN+rVV10 in VASP. The learned potential PET-MAD ranked its faces and endings, and with D3 chose the arrangement, and but for magnetic metals and some other magnets set the film's thinning and inner displacements and each slab's far face, which DFT holds as they are. r²SCAN+rVV10 in our DFT code (PAW, 480 eV, dipole correction) relaxed up to 6 Å on each side of the interface, and the same atoms of each slab alone, for up to three pairs of endings. The values are those of the pair with the highest work of separation less the cost of its two cuts, which is the potential's less what the bare slabs gain in DFT. Band edges are those of the unstrained bulk crystals in HSE06, plus any spin–orbit shift from r²SCAN in VASP, lined up by the atoms' potentials in each slab's middle, and followed to the interface along any field there.", "check_against_measurements": {"summary": "The barriers were compared with published measurements on 249 pairs, whatever face was measured and with a pair's two barriers related by its measured gap, and were 0.45 eV off for electrons and 0.53 for holes (root mean square), with the largest misses on wide gaps. Their differences between two substrates under one metal beat predicting none, though for electrons only narrowly without the gaps of over 5 eV, but those between two metals on one substrate didn't: they were 0.44 eV off against 0.38, though 70% of those measured at 0.2 eV or more had the right sign. The works were compared with those of 62 pairs, mostly from liquid drops on ceramics or glass and then raised by 28% (the median by which the solid metals' calculated surface energies exceed their liquids' measured surface tensions), and were 0.76 J/m² too high on average, most of all on nitrides, SiC and diamond, and their differences were worse than predicting none (1.04 against 0.54 J/m²). The dipole is unchecked. Where two metals' barriers were calculated to differ by 0.65 eV or more, the measured difference was typically a third of that, so a ranking of metals is the calculation's, and may not hold in real contacts. The 25 electron barriers that were calculated at 0.6 eV or less, with 1.5 eV or more for holes, were 0.5 eV too low on average. About a fifth of the library was added after this comparison: most of its magnets, ordered alloys and semimetals, every crystal of over 24 atoms, and those with Pr, Nd or a noble gas. Eleven electron barriers with those metals, seven of them Cr's, were then 0.77 eV off, or 0.43 without Cr on BN, which was 2.2 eV too low. Three more were stopped unfinished.", "properties": {"electron barrier": {"bar": "missed, with an error in a change of substrate of 0.63 eV, against a bar of 0.40 and 1.31 for predicting no change", "least_change_taken_as_resolved": "0.65 eV"}, "hole barrier": {"bar": "missed, with an error in a change of substrate of 0.80 eV, against a bar of 0.40 and 1.71 for predicting no change", "least_change_taken_as_resolved": "0.8 eV"}}, "failed": {"a barrier's change between two metals on one substrate": "an error of 0.44 eV, against a bar of 0.40 and 0.38 for predicting no change", "work of separation": "an error in a change of 1.04 J/m², against a bar of 0.45 and 0.54 for predicting no change"}}, "known_limit": "Against measurements of liquid metals on crystals with a gap, this method's works of separation did worse than predicting no change. They are those of ideal, clean faces, and can be many times the measured ones, above all on diamond, SiC and nitrides.", "warnings": ["Only those faces of MgTe₂O₅ that have small cells were tried, so it may have one of lower energy.", "Nothing tests how far the two crystals would react in time, or whether this interface could be grown. Other faces, endings or oxygen contents can give very different values."], "caution": "Some of these results are doubtful; see the notes after them.", "substrate": {"formula": "MgTe2O5", "space_group": "Pbcn", "lattice_lengths_A": [7.217, 10.587, 5.939], "face": "(010)", "cells_in_the_ending": 1, "outer_planes_before_relaxing": "MgO₃, Te₂ at 1.0 Å, O₂ at 1.6 Å, O₂ at 2.5 Å", "on_the_relaxed_bare_face": "each element's outermost atom lies at a depth of 0.0 Å for O, 0.4 Å for Mg and 1.0 Å for Te", "hse06_gap_eV": 3.27, "r2scan_rvv10_gap_without_spin_orbit_coupling_eV": 2.68, "spin_orbit_coupling_included": true, "bare_ionisation_energy_eV": 6.4, "bare_electron_affinity_eV": 3.13}, "film": {"formula": "Sb", "space_group": "R-3m", "lattice_lengths_A": [4.33, 4.33, 11.337], "face": "(0001)", "cells_in_the_ending": 1, "outer_planes_before_relaxing": "Sb, Sb at 1.5 Å", "note": "The lattice lengths are the unstrained crystal's, and the bare levels the strained film's.", "bare_work_function_eV": 4.34}, "fit": "8 cells of Sb(0001) on 3 of MgTe₂O₅(010), with [10-10] along [100], in 128.6 Å² and 256 atoms; the film is strained by +2.9% and −3.8% in the plane and +0.7% along its normal", "values": {"electron_barrier_eV": 1.39, "hole_barrier_eV": 1.88, "work_of_separation_J_per_m2": 0.28, "shortest_distance_across_A": 3.06, "interface_dipole_eV": -0.18}, "standard_errors": {}, "definitions": {"electron_barrier_eV": "The substrate's conduction edge less the Fermi level.", "hole_barrier_eV": "The Fermi level less the substrate's valence edge.", "work_of_separation_J_per_m2": "The energy to part the interface into two relaxed slabs, with the film still strained.", "shortest_distance_across_A": "The shortest distance between an atom of the substrate and one of the film.", "interface_dipole_eV": "How far joining raises the film's levels against the substrate's, from where a common vacuum level puts them."}, "search": ["the learned potential PET-MAD, with D3's dispersion, relaxed 32 placings, and has a work of separation of 0.33 J/m² for this one", "MgTe₂O₅ ends, before relaxing and in one cell of its face, in MgO₃, Te₂ at 1.0 Å, O₂ at 1.6 Å, O₂ at 2.5 Å", "Sb ends, before relaxing and in one cell of its face, in Sb, Sb at 1.5 Å"], "other_endings": [], "bonding": "shortest distance across 3.06 Å (Sb–O, the film's atom first); contacts within 1.17 times their covalent radii and 0.7 Å of both atoms' shortest: Sb–Mg 0.8 per nm² at 3.11 Å", "structure": {"cell_A": [[0.0, 7.217, 0.0], [-17.818, 0.0, 0.0], [0.0, 0.0, 50.4]], "symbols": "Mg O O O Te Te O O O O Te Te O O O Mg Mg O O O Te Te O O O O Te Te O O O Mg Mg O O O Te Te O O O O Te Te O O O Mg Mg O O O Te Te O O O O Te Te O O O Mg Mg O O O Te Te O O O O Te Te O O O Mg Mg O O O Te Te O O O O Te Te O O O Mg Mg O O O Te Te O O O O Te Te O O O Mg Mg O O O Te Te O O O O Te Te O O O Mg Mg O O O Te Te O O O O Te Te O O O Mg Mg O O O Te Te O O O O Te Te O O O Mg Mg O O O Te Te O O O O Te Te O O O Mg Mg O O O Te Te O O O O Te Te O O O Mg Sb Sb Sb Sb Sb Sb Sb Sb Sb Sb Sb Sb Sb Sb Sb Sb Sb Sb Sb Sb Sb Sb Sb Sb Sb Sb Sb Sb Sb Sb Sb Sb Sb Sb Sb Sb Sb Sb Sb Sb Sb Sb Sb Sb Sb Sb Sb Sb Sb Sb Sb Sb Sb Sb Sb Sb Sb Sb Sb Sb Sb Sb Sb Sb", "substrate_atoms": 192, "positions_from_the_learned_potential_A": [[-7.43, 0.01, 7.62], [-10.4, 3.61, 7.32], [-8.99, 6.09, 7.27], [-11.81, 1.14, 7.27], [-8.95, 4.53, 8.28], [-11.84, 2.69, 8.28], [-6.88, 5.82, 8.89], [-7.97, 1.41, 8.89], [-9.97, 4.99, 9.82], [-10.83, 2.22, 9.82], [-5.91, 6.26, 10.43], [-8.93, 0.96, 10.43], [-6.21, 4.67, 11.37], [-8.64, 2.55, 11.37], [-7.42, 0.01, 11.36], [-10.39, 3.61, 11.42], [-7.42, 3.61, 12.66], [-10.39, 0.0, 12.71], [-11.58, 2.53, 12.76], [-9.2, 4.68, 12.76], [-11.84, 0.96, 13.7], [-8.94, 6.26, 13.7], [-7.82, 2.23, 14.22], [-7.03, 4.99, 14.22], [-10.79, 1.38, 15.19], [-10.0, 5.84, 15.19], [-8.87, 2.65, 15.71], [-5.97, 4.57, 15.71], [-8.61, 1.07, 16.65], [-6.23, 6.14, 16.65], [-7.42, 3.61, 16.7], [-10.39, 0.0, 16.75], [-7.42, 0.0, 17.95], [-10.39, 3.61, 18.0], [-9.2, 6.14, 18.05], [-11.58, 1.07, 18.05], [-8.94, 4.57, 18.99], [-11.84, 2.65, 18.99], [-7.03, 5.84, 19.52], [-7.82, 1.38, 19.52], [-10.0, 4.99, 20.48], [-10.79, 2.23, 20.48], [-5.97, 6.26, 21.0], [-8.87, 0.96, 21.0], [-6.23, 4.68, 21.95], [-8.61, 2.53, 21.95], [-7.42, 0.0, 21.99], [-10.39, 3.61, 22.05], [-7.42, 3.6, 23.29], [-10.37, 0.01, 23.35], [-11.61, 2.54, 23.34], [-9.18, 4.66, 23.37], [-11.9, 0.96, 24.27], [-8.88, 6.27, 24.27], [-7.86, 2.2, 24.94], [-6.99, 4.98, 24.94], [-10.96, 1.42, 25.83], [-9.85, 5.87, 25.83], [-8.87, 2.69, 26.47], [-5.96, 4.53, 26.47], [-8.87, 1.14, 27.5], [-6.0, 6.1, 27.47], [-7.4, 3.59, 27.46], [-10.47, 0.02, 27.11], [-1.49, 0.01, 7.62], [-4.46, 3.61, 7.32], [-3.05, 6.09, 7.27], [-5.87, 1.14, 7.27], [-3.01, 4.53, 8.28], [-5.9, 2.69, 8.28], [-0.94, 5.82, 8.89], [-2.03, 1.41, 8.89], [-4.03, 4.99, 9.82], [-4.89, 2.22, 9.82], [-17.79, 6.26, 10.43], [-2.99, 0.96, 10.43], [-0.27, 4.67, 11.37], [-2.7, 2.55, 11.37], [-1.48, 0.01, 11.36], [-4.46, 3.61, 11.42], [-1.48, 3.61, 12.66], [-4.45, 0.0, 12.71], [-5.64, 2.53, 12.76], [-3.26, 4.68, 12.76], [-5.9, 0.96, 13.7], [-3.0, 6.26, 13.7], [-1.88, 2.23, 14.22], [-1.09, 4.99, 14.22], [-4.85, 1.38, 15.19], [-4.06, 5.84, 15.19], [-2.94, 2.65, 15.71], [-0.03, 4.57, 15.71], [-2.67, 1.07, 16.65], [-0.3, 6.14, 16.65], [-1.48, 3.61, 16.7], [-4.45, 0.0, 16.75], [-1.48, 0.0, 17.95], [-4.45, 3.61, 18.0], [-3.26, 6.14, 18.05], [-5.64, 1.07, 18.05], [-3.0, 4.57, 18.99], [-5.9, 2.65, 18.99], [-1.09, 5.84, 19.52], [-1.88, 1.38, 19.52], [-4.06, 4.99, 20.48], [-4.85, 2.23, 20.48], [-0.03, 6.26, 21.0], [-2.94, 0.96, 21.0], [-0.3, 4.68, 21.95], [-2.67, 2.53, 21.95], [-1.48, 0.0, 21.99], [-4.45, 3.61, 22.05], [-1.47, 3.61, 23.25], [-4.46, 7.2, 23.35], [-5.67, 2.55, 23.36], [-3.23, 4.67, 23.34], [-5.96, 0.94, 24.27], [-2.93, 6.26, 24.27], [-1.9, 2.25, 24.85], [-1.0, 5.02, 24.82], [-5.01, 1.37, 25.82], [-3.88, 5.8, 25.82], [-3.0, 2.74, 26.31], [-0.07, 4.56, 26.4], [-2.87, 1.23, 27.39], [-0.15, 6.13, 27.39], [-1.63, 3.75, 27.29], [-4.39, 7.21, 27.1], [-13.36, 0.01, 7.62], [-16.34, 3.61, 7.32], [-14.93, 6.09, 7.27], [-17.74, 1.14, 7.27], [-14.89, 4.53, 8.28], [-17.78, 2.69, 8.28], [-12.82, 5.82, 8.89], [-13.91, 1.41, 8.89], [-15.91, 4.99, 9.82], [-16.77, 2.22, 9.82], [-11.85, 6.26, 10.43], [-14.87, 0.96, 10.43], [-12.15, 4.67, 11.37], [-14.58, 2.55, 11.37], [-13.36, 0.01, 11.36], [-16.33, 3.61, 11.42], [-13.36, 3.61, 12.66], [-16.33, 0.0, 12.71], [-17.52, 2.53, 12.76], [-15.14, 4.68, 12.76], [-17.78, 0.96, 13.7], [-14.88, 6.26, 13.7], [-13.76, 2.23, 14.22], [-12.97, 4.99, 14.22], [-16.73, 1.38, 15.19], [-15.94, 5.84, 15.19], [-14.81, 2.65, 15.71], [-11.91, 4.57, 15.71], [-14.55, 1.07, 16.65], [-12.17, 6.14, 16.65], [-13.36, 3.61, 16.7], [-16.33, 0.0, 16.75], [-13.36, 0.0, 17.95], [-16.33, 3.61, 18.0], [-15.14, 6.14, 18.05], [-17.52, 1.07, 18.05], [-14.88, 4.57, 18.99], [-17.78, 2.65, 18.99], [-12.97, 5.84, 19.52], [-13.76, 1.38, 19.52], [-15.94, 4.99, 20.48], [-16.73, 2.23, 20.48], [-11.91, 6.26, 21.0], [-14.81, 0.96, 21.0], [-12.17, 4.68, 21.95], [-14.55, 2.53, 21.95], [-13.36, 0.0, 21.99], [-16.33, 3.61, 22.05], [-13.37, 3.6, 23.25], [-16.32, 0.01, 23.36], [-17.53, 2.54, 23.34], [-15.13, 4.67, 23.35], [-0.0, 0.97, 24.29], [-14.84, 6.25, 24.29], [-13.84, 2.18, 24.83], [-12.93, 4.95, 24.86], [-16.84, 1.43, 25.84], [-15.82, 5.81, 25.84], [-14.75, 2.67, 26.41], [-11.82, 4.48, 26.32], [-14.69, 1.09, 27.4], [-11.97, 5.98, 27.41], [-13.17, 3.43, 27.3], [-16.34, 0.01, 27.13], [-9.66, 6.44, 43.13], [-11.89, 0.38, 41.62], [-9.66, 1.49, 39.27], [-11.89, 2.64, 37.77], [-11.89, 0.27, 35.49], [-9.66, 1.42, 33.99], [-9.64, 6.18, 31.6], [-11.87, 0.16, 30.14], [-14.12, 6.44, 43.13], [-16.34, 0.38, 41.62], [-14.12, 1.49, 39.27], [-16.34, 2.64, 37.77], [-16.34, 0.27, 35.49], [-14.12, 1.42, 34.0], [-14.09, 6.16, 31.64], [-16.37, 0.11, 30.26], [-11.89, 2.84, 43.13], [-14.12, 3.99, 41.62], [-11.89, 5.1, 39.27], [-14.12, 6.25, 37.77], [-14.12, 3.88, 35.49], [-11.88, 5.04, 33.99], [-11.89, 2.59, 31.65], [-14.17, 3.7, 30.16], [-0.75, 6.44, 43.13], [-2.98, 0.38, 41.62], [-0.75, 1.49, 39.27], [-2.98, 2.64, 37.77], [-2.98, 0.27, 35.49], [-0.75, 1.41, 34.0], [-0.77, 6.1, 31.68], [-3.01, 0.0, 30.16], [-16.35, 2.84, 43.13], [-0.75, 3.99, 41.62], [-16.34, 5.1, 39.27], [-0.75, 6.25, 37.77], [-0.75, 3.88, 35.49], [-16.35, 5.03, 34.0], [-16.33, 2.56, 31.74], [-0.69, 3.67, 30.16], [-5.21, 6.44, 43.13], [-7.43, 0.38, 41.62], [-5.21, 1.49, 39.27], [-7.44, 2.64, 37.77], [-7.44, 0.27, 35.49], [-5.21, 1.42, 33.99], [-5.25, 6.12, 31.65], [-7.4, 0.07, 30.02], [-2.98, 2.84, 43.13], [-5.21, 3.99, 41.62], [-2.98, 5.1, 39.27], [-5.21, 6.25, 37.77], [-5.21, 3.88, 35.49], [-2.99, 5.02, 33.99], [-2.97, 2.5, 31.6], [-5.19, 3.69, 30.11], [-7.44, 2.84, 43.13], [-9.66, 3.99, 41.62], [-7.44, 5.1, 39.27], [-9.66, 6.25, 37.77], [-9.66, 3.88, 35.49], [-7.43, 5.02, 33.98], [-7.44, 2.52, 31.56], [-9.69, 3.71, 30.1]], "relaxed_positions_A": [[-7.43, 0.01, 7.62], [-10.4, 3.61, 7.32], [-8.99, 6.09, 7.27], [-11.81, 1.14, 7.27], [-8.95, 4.53, 8.28], [-11.84, 2.69, 8.28], [-6.88, 5.82, 8.89], [-7.97, 1.41, 8.89], [-9.97, 4.99, 9.82], [-10.83, 2.22, 9.82], [-5.91, 6.26, 10.43], [-8.93, 0.96, 10.43], [-6.21, 4.67, 11.37], [-8.64, 2.55, 11.37], [-7.42, 0.01, 11.36], [-10.39, 3.61, 11.42], [-7.42, 3.61, 12.66], [-10.39, 0.0, 12.71], [-11.58, 2.53, 12.76], [-9.2, 4.68, 12.76], [-11.84, 0.96, 13.7], [-8.94, 6.26, 13.7], [-7.82, 2.23, 14.22], [-7.03, 4.99, 14.22], [-10.79, 1.38, 15.19], [-10.0, 5.84, 15.19], [-8.87, 2.65, 15.71], [-5.97, 4.57, 15.71], [-8.61, 1.07, 16.65], [-6.23, 6.14, 16.65], [-7.42, 3.61, 16.7], [-10.39, 0.0, 16.75], [-7.42, 0.0, 17.95], [-10.39, 3.61, 18.0], [-9.2, 6.14, 18.05], [-11.58, 1.07, 18.05], [-8.94, 4.57, 18.99], [-11.84, 2.65, 18.99], [-7.03, 5.84, 19.52], [-7.82, 1.38, 19.52], [-10.0, 4.99, 20.48], [-10.79, 2.23, 20.48], [-5.97, 6.26, 21.0], [-8.87, 0.96, 21.0], [-6.23, 4.68, 21.95], [-8.61, 2.53, 21.95], [-7.42, 0.0, 21.99], [-10.39, 3.61, 22.05], [-7.43, 3.61, 23.3], [-10.38, 0.0, 23.35], [-11.61, 2.54, 23.34], [-9.18, 4.67, 23.37], [-11.9, 0.95, 24.27], [-8.88, 6.27, 24.27], [-7.85, 2.21, 24.95], [-7.0, 4.99, 24.93], [-10.95, 1.4, 25.81], [-9.84, 5.86, 25.82], [-8.86, 2.69, 26.47], [-5.98, 4.53, 26.46], [-8.85, 1.14, 27.48], [-6.02, 6.11, 27.43], [-7.42, 3.61, 27.43], [-10.46, 0.01, 27.13], [-1.49, 0.01, 7.62], [-4.46, 3.61, 7.32], [-3.05, 6.09, 7.27], [-5.87, 1.14, 7.27], [-3.01, 4.53, 8.28], [-5.9, 2.69, 8.28], [-0.94, 5.82, 8.89], [-2.03, 1.41, 8.89], [-4.03, 4.99, 9.82], [-4.89, 2.22, 9.82], [-17.79, 6.26, 10.43], [-2.99, 0.96, 10.43], [-0.27, 4.67, 11.37], [-2.7, 2.55, 11.37], [-1.48, 0.01, 11.36], [-4.46, 3.61, 11.42], [-1.48, 3.61, 12.66], [-4.45, 0.0, 12.71], [-5.64, 2.53, 12.76], [-3.26, 4.68, 12.76], [-5.9, 0.96, 13.7], [-3.0, 6.26, 13.7], [-1.88, 2.23, 14.22], [-1.09, 4.99, 14.22], [-4.85, 1.38, 15.19], [-4.06, 5.84, 15.19], [-2.94, 2.65, 15.71], [-0.03, 4.57, 15.71], [-2.67, 1.07, 16.65], [-0.3, 6.14, 16.65], [-1.48, 3.61, 16.7], [-4.45, 0.0, 16.75], [-1.48, 0.0, 17.95], [-4.45, 3.61, 18.0], [-3.26, 6.14, 18.05], [-5.64, 1.07, 18.05], [-3.0, 4.57, 18.99], [-5.9, 2.65, 18.99], [-1.09, 5.84, 19.52], [-1.88, 1.38, 19.52], [-4.06, 4.99, 20.48], [-4.85, 2.23, 20.48], [-0.03, 6.26, 21.0], [-2.94, 0.96, 21.0], [-0.3, 4.68, 21.95], [-2.67, 2.53, 21.95], [-1.48, 0.0, 21.99], [-4.45, 3.61, 22.05], [-1.47, 3.61, 23.26], [-4.46, 7.21, 23.35], [-5.67, 2.54, 23.36], [-3.24, 4.68, 23.34], [-5.96, 0.94, 24.27], [-2.94, 6.26, 24.26], [-1.9, 2.26, 24.85], [-1.0, 5.02, 24.83], [-5.01, 1.37, 25.82], [-3.89, 5.81, 25.81], [-2.99, 2.74, 26.3], [-0.09, 4.56, 26.41], [-2.85, 1.23, 27.36], [-0.17, 6.14, 27.36], [-1.66, 3.77, 27.28], [-4.39, 7.21, 27.12], [-13.36, 0.01, 7.62], [-16.34, 3.61, 7.32], [-14.93, 6.09, 7.27], [-17.74, 1.14, 7.27], [-14.89, 4.53, 8.28], [-17.78, 2.69, 8.28], [-12.82, 5.82, 8.89], [-13.91, 1.41, 8.89], [-15.91, 4.99, 9.82], [-16.77, 2.22, 9.82], [-11.85, 6.26, 10.43], [-14.87, 0.96, 10.43], [-12.15, 4.67, 11.37], [-14.58, 2.55, 11.37], [-13.36, 0.01, 11.36], [-16.33, 3.61, 11.42], [-13.36, 3.61, 12.66], [-16.33, 0.0, 12.71], [-17.52, 2.53, 12.76], [-15.14, 4.68, 12.76], [-17.78, 0.96, 13.7], [-14.88, 6.26, 13.7], [-13.76, 2.23, 14.22], [-12.97, 4.99, 14.22], [-16.73, 1.38, 15.19], [-15.94, 5.84, 15.19], [-14.81, 2.65, 15.71], [-11.91, 4.57, 15.71], [-14.55, 1.07, 16.65], [-12.17, 6.14, 16.65], [-13.36, 3.61, 16.7], [-16.33, 0.0, 16.75], [-13.36, 0.0, 17.95], [-16.33, 3.61, 18.0], [-15.14, 6.14, 18.05], [-17.52, 1.07, 18.05], [-14.88, 4.57, 18.99], [-17.78, 2.65, 18.99], [-12.97, 5.84, 19.52], [-13.76, 1.38, 19.52], [-15.94, 4.99, 20.48], [-16.73, 2.23, 20.48], [-11.91, 6.26, 21.0], [-14.81, 0.96, 21.0], [-12.17, 4.68, 21.95], [-14.55, 2.53, 21.95], [-13.36, 0.0, 21.99], [-16.33, 3.61, 22.05], [-13.38, 3.6, 23.27], [-16.33, 0.0, 23.36], [-17.53, 2.54, 23.34], [-15.13, 4.68, 23.35], [0.01, 0.97, 24.3], [-14.85, 6.25, 24.3], [-13.84, 2.19, 24.83], [-12.95, 4.96, 24.86], [-16.84, 1.43, 25.83], [-15.82, 5.8, 25.83], [-14.74, 2.65, 26.42], [-11.84, 4.47, 26.31], [-14.67, 1.07, 27.37], [-11.98, 5.97, 27.39], [-13.17, 3.43, 27.29], [-16.33, 0.0, 27.15], [-9.66, 6.46, 43.13], [-11.89, 0.39, 41.62], [-9.66, 1.51, 39.27], [-11.89, 2.65, 37.77], [-11.89, 0.28, 35.49], [-9.67, 1.43, 33.98], [-9.65, 6.18, 31.6], [-11.88, 0.17, 30.12], [-14.12, 6.46, 43.13], [-16.34, 0.39, 41.62], [-14.12, 1.51, 39.27], [-16.34, 2.65, 37.77], [-16.34, 0.28, 35.49], [-14.12, 1.42, 33.99], [-14.09, 6.16, 31.65], [-16.37, 0.11, 30.26], [-11.89, 2.85, 43.13], [-14.11, 4.0, 41.62], [-11.89, 5.11, 39.27], [-14.12, 6.26, 37.77], [-14.12, 3.89, 35.49], [-11.88, 5.04, 33.98], [-11.9, 2.59, 31.67], [-14.19, 3.69, 30.19], [-0.75, 6.46, 43.13], [-2.98, 0.39, 41.62], [-0.75, 1.51, 39.27], [-2.98, 2.65, 37.77], [-2.98, 0.28, 35.49], [-0.75, 1.42, 33.99], [-0.77, 6.09, 31.7], [-3.01, -0.01, 30.15], [-16.34, 2.85, 43.13], [-0.75, 4.0, 41.62], [-16.34, 5.11, 39.27], [-0.75, 6.26, 37.77], [-0.75, 3.89, 35.49], [-16.34, 5.03, 33.99], [-16.33, 2.55, 31.8], [-0.67, 3.65, 30.18], [-5.21, 6.46, 43.13], [-7.43, 0.39, 41.62], [-5.21, 1.51, 39.27], [-7.43, 2.65, 37.77], [-7.44, 0.28, 35.49], [-5.2, 1.42, 33.98], [-5.25, 6.11, 31.66], [-7.41, 0.06, 30.03], [-2.98, 2.85, 43.13], [-5.21, 4.0, 41.62], [-2.98, 5.11, 39.27], [-5.21, 6.26, 37.77], [-5.21, 3.89, 35.49], [-2.99, 5.03, 33.98], [-2.98, 2.49, 31.61], [-5.17, 3.68, 30.09], [-7.44, 2.85, 43.13], [-9.66, 4.0, 41.62], [-7.43, 5.11, 39.27], [-9.66, 6.26, 37.77], [-9.66, 3.89, 35.49], [-7.43, 5.03, 33.98], [-7.45, 2.52, 31.54], [-9.72, 3.71, 30.08]], "largest_force_eV_per_A": 0.048}, "notes_on_the_results": {"warnings": ["Sb has few states at its Fermi level, which its faces, strain or doping can therefore move, and it's calculated without spin–orbit coupling."]}, "run_times": ["structure search with the learned potential PET-MAD and D3 (256 atoms): 744 s on 16 vCPUs (Intel Xeon).", "r²SCAN+rVV10 potentials and edges of a bulk crystal in our DFT code (32 atoms): 8 s on 16 vCPUs (AMD EPYC).", "HSE06 band edges of a bulk crystal in our DFT code (32 atoms): 12 s on 60 vCPUs (AMD EPYC).", "r²SCAN+rVV10 relaxation of a slab in our DFT code, 3 runs (64 to 256 atoms): 77 to 1,005 s each on 16 vCPUs (AMD EPYC, Intel Xeon).", "r²SCAN+rVV10 single point of a slab in our DFT code, 2 runs (192 to 256 atoms): 347 to 815 s each on 60 vCPUs (AMD EPYC, Intel Xeon).", "r²SCAN+rVV10 single point of a slab in our DFT code (64 atoms): 153 s on 16 vCPUs (AMD EPYC)."]}